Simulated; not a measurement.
{"formula": "PaO2Br", "space_group": "Cmcm", "property": "orbital make-up of the electronic states", "method": {"name": "r²SCAN+rVV10, with Löwdin's projections of the states", "program": "our DFT code", "known_error": "In our tests on 61 crystals, our DFT code and VASP agreed within 0.05 eV on a centre and 1 point on a share nine times in ten, but another choice of orbitals often changes a share by 10 to 60% of itself, and typically moves a centre by 0.1 eV, or by 0.3 for an early metal's d and 0.7 for a metal's p."}, "notes": ["Our DFT code projects the states on free atoms' orbitals, made orthogonal by Löwdin's method, and our own script averages over energy, so counts and shares are approximate.", "A shell's centre is the mean energy of the middle 80% of its filled states, over all its element's atoms, and its marks are the means around their 10% and 90% points. Its count includes its share of the bonds, so a formally empty shell has one too.", "What a shell has below the lowest energy that is counted, as in the 2s bands of N, O and F, is left out, so its count can be short.", "Energies are from the valence-band top, and states are counted down to −12 eV. A shell may have gaps between its marks, so its centre is a mean and needn't be a level. Weight in a distant band can pull a mark far out, and the centre too.", "In reality the 5f states of Pa are much changed by spin–orbit coupling and by correlation, which are left out, so their figures are only a rough guide.", "The shares of the highest filled and the lowest empty state are means over any states that are degenerate with them. Those within 0.3 eV can differ, since a flatter band nearby can outweigh that state.", "The rest of the states lies in shells that aren't named, such as most elements' outer s, or in no orbital, as between the atoms. Most metals' empty p shells aren't projected on, so their neighbours' counts and shares take in part of that weight.", "The d shell of Pa is wide enough to take in part of the neighbours' states, so its weight in the filled states can be too high.", "These states are calculated without spin–orbit coupling, which would split Br 4p.", "The remaining notes are on the crystal's structure and ground state.", "Few compounds of Pa have been made, so a missing competing phase is likelier than usual.", "Where empty 5f levels set the gap, that in r²SCAN+rVV10 can be far narrower than a hybrid functional's, and we haven't tested it against measurement.", "With spin–orbit coupling a gap in r²SCAN+rVV10 is usually too narrow, so it needn't be nearer the real one than the gap without."], "structure": {"cell": {"a": 4.165, "b": 20.243, "c": 4.037}, "sites": [["Pa", "4c", 0, 0.0783, 0.25], ["O", "4c", 0, 0.5787, 0.25], ["O", "4c", 0, 0.9642, 0.25], ["Br", "4c", 0, 0.8136, 0.25]], "relaxed_in": "r²SCAN+rVV10", "starting_structure": "a guess, made by putting other elements into another crystal's structure, and relaxing or resizing it with learned potentials"}, "values": {"filled_shells": {"Pa 6d": {"electrons_per_atom": 1.6, "centre_eV": -3.49, "lower_mark_eV": -4.7, "upper_mark_eV": -1.6}, "Pa 5f": {"electrons_per_atom": 1.5, "centre_eV": -2.29, "lower_mark_eV": -3.9, "upper_mark_eV": -0.9}, "O 2p": {"electrons_per_atom": 4.5, "centre_eV": -2.88, "lower_mark_eV": -4.5, "upper_mark_eV": -1.4}, "Br 4p": {"electrons_per_atom": 5.2, "centre_eV": -1.06, "lower_mark_eV": -2.2, "upper_mark_eV": -0.3}}, "shares_within_0.3_eV_of_the_valence_band_top_percent": {"Br 4p": 78, "O 2p": 15, "Pa 5f": 4, "Pa 6d": 2, "the rest": 2}, "shares_within_0.3_eV_of_the_conduction_band_bottom_percent": {"Pa 5f": 97, "Pa 6d": 1, "Br 4p": 1}, "shares_of_the_highest_filled_state_percent": {"Br 4p": 71, "O 2p": 23, "Pa 5f": 3, "the rest": 3}, "shares_of_the_lowest_empty_state_percent": {"Pa 5f": 100}}, "ground_state": {"method": "r²SCAN+rVV10", "program": "our DFT code", "energy_above_hull_meV_per_atom": 0, "magnetic_order": "none"}, "run_times": {"this_property": ["Our DFT code, r²SCAN+rVV10 single point with density of states (8 atoms, 6×6×6 k-mesh, 14×14×14 k-mesh for the density of states): 16 s on 16 vCPUs (AMD EPYC)."]}}